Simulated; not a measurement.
{"property": "nucleation of a metal on a surface: a small cluster", "metal": "Pt", "atoms": 2, "substrate": "monolayer 1T-SnS₂", "series": ["Pt clusters on monolayer 1T-SnS₂, by the number of atoms", "Clusters of 2 atoms on monolayer 1T-SnS₂, by the metal", "Clusters of 2 Pt atoms, by the substrate"], "slab": "It's one free-standing layer. Its cell has 48 atoms.", "method": "Plane-wave PAW DFT, with a dipole correction, a 2×2 k-mesh and 0.03 eV of Gaussian smearing, from which the energies are extrapolated to none. r²SCAN+rVV10 (cutoff 570 eV) chose the structures. PBEsol (420 eV) and rev-vdW-DF2 (420 eV) relaxed those again wherever they give a value, with no wider search. Each of these has its own lattice constant. HSE06+D3(BJ) (420 eV) gives single points on r²SCAN+rVV10's structures. In the DFT code each final energy had a search for lower electronic states with collinear spins, which doesn't try every magnetic order. There is no spin–orbit, zero-point or thermal term, and no vibrations were calculated. The free atom is in each method's lowest state, which needn't be the real atom's.", "search": "The learned potentials PET-MAD-S v1.6.0 and PET-OMat-S v1.0.0 (with D3) and a third one relaxed 430 random, grown and altered starts, and any that split or came within 4.3 Å of its periodic image was dropped. r²SCAN+rVV10 at 450 eV on a 1×1 k-mesh shifted off Γ began to relax 8 of their low structures, and went on with 1, of which 1 had the full settings. A potential also chose some of the relaxations' steps, but every structure here ends on DFT's own forces (at most 0.06 eV/Å, or 0.08 in the other relaxed methods).", "definitions": "On the learned potentials most of this metal's clusters break bonds of this surface, so flat and heaped ones aren't compared. The energies are of the lowest structure that was met by relaxing clusters onto the surface, and include any reaction, so the binding against free atoms is only a lower bound. A positive binding is a gain.", "known_errors": "This method missed our own marks against measurements. In r²SCAN+rVV10, dimers' binding on metals had a median error of 47% (0.09 eV; always guessing the measured median gives 34%), too strong in 6 of 14, with the right sign in 10 of 11 changes over 0.1 eV. Lone atoms' binding, nearly all on metals, had a median error of 26% (0.53 eV; always guessing the measured median gives 15%), too strong in 21 of 26, with the right sign in 48 of 62 changes over 0.1 eV. Whether the flat cluster of six is the lower gave the observed wetting in 50 of 59 pairs, and wrongly said 'wets' in 9 and 'does not wet' in 0, while guessing that metals alone are wetted gets 50. No nitride, silica or passivated face was among these. A search of twice the effort from another seed, on 5 random pairs of this sort, ended over 0.1 eV lower for 3 of 10 structures and as much higher for 1 (by at most 0.6 eV, or 4% of that one's binding against free atoms).", "doubts": ["Some of these results are doubtful; see the notes after them."], "energies_eV": {"binding per atom, against lone adatoms": {"r²SCAN+rVV10": 0.19, "PBEsol": 0.25, "rev-vdW-DF2": 0.26, "HSE06+D3(BJ)": 0.07}, "energy per atom over the bulk metal": {"r²SCAN+rVV10": 0.95, "PBEsol": 0.57, "rev-vdW-DF2": 0.59}, "binding per atom, against free atoms": {"r²SCAN+rVV10": 5.16, "PBEsol": 5.84, "rev-vdW-DF2": 5.31, "HSE06+D3(BJ)": 4.79}}, "agreement_on_the_sign": {"binding per atom, against lone adatoms": "all 4 methods agree"}, "structures_in_r²SCAN+rVV10": {"surface_cell_ang": [[14.62, 0.0], [7.31, 12.66]], "lowest": {"shape": "a line", "distances_between_neighbours_ang": [2.66], "each_atom's_nearest_in_the_slab_ang": ["S 2.25, S 2.32, S 2.45, Sn 2.55", "S 2.25, S 2.32, S 2.45, Sn 2.55"], "heights_over_the_clean_slab's_highest_atom_but_H_ang": [0.1, 0.1], "slab_bonds_parted": {"S–Sn": 2}, "largest_move_of_a_slab_atom_but_H_ang": 0.95, "bader_charge_e": -0.01, "atoms'_Hirshfeld_moments_muB": [0.0, 0.0], "moment_of_the_cell_muB": 0.0, "highest_filled_and_lowest_empty_level_on_the_mesh_from_the_vacuum_eV": [-5.28, -5.18], "binding_within_the_cluster_lifted_off_and_frozen_eV": 2.83, "binding_of_that_frozen_cluster_to_the_slab_eV": 7.49, "distance_to_its_periodic_image_ang": 12.0, "atoms_from_its_middle_ang": ["Pt -0.66 1.15 0.00", "Pt 0.66 -1.15 0.00"], "nearest_slab_atoms_ang": ["S -1.50 -0.86 0.56", "S 2.86 -0.41 -0.09", "S 1.07 2.68 -0.09", "S -2.65 2.58 0.02", "S 0.90 -3.59 0.02", "Sn -0.87 1.54 -2.51", "Sn 0.90 -1.52 -2.51"]}}, "states_in_HSE06+D3(BJ)": {"lowest": {"moment_of_the_cell_muB": 0.0, "highest_filled_and_lowest_empty_level_on_the_mesh_from_the_vacuum_eV": [-5.32, -4.98]}, "clean slab": {"band_edges_from_the_vacuum_on_a_3x3_mesh_through_Gamma_eV": [-7.41, -4.94]}}, "lone_adatom": {"binding_against_the_free_atom_eV": {"r²SCAN+rVV10": 4.97, "PBEsol": 5.59, "rev-vdW-DF2": 5.06, "HSE06+D3(BJ)": 4.72}, "in_r²SCAN+rVV10": {"each_atom's_nearest_in_the_slab_ang": ["S 2.30, S 2.30, S 2.31, Sn 2.48"], "heights_over_the_clean_slab's_highest_atom_but_H_ang": [0.09], "largest_move_of_a_slab_atom_but_H_ang": 0.93, "bader_charge_e": -0.08, "atoms'_Hirshfeld_moments_muB": [0.0], "moment_of_the_cell_muB": 0.0, "highest_filled_and_lowest_empty_level_on_the_mesh_from_the_vacuum_eV": [-6.02, -5.13]}}, "free_atom's_unpaired_electrons": {"r²SCAN+rVV10": 2.0, "PBEsol": 2.0, "rev-vdW-DF2": 2.0, "HSE06+D3(BJ)": 2.0}, "bulk_metal_cohesive_energy_eV": {"r²SCAN+rVV10": 6.11, "PBEsol": 6.41, "rev-vdW-DF2": 5.9}, "clean_slab_in_r²SCAN+rVV10": {"band_edges_from_the_vacuum_on_a_3x3_mesh_through_Gamma_eV": [-7.12, -5.16]}, "notes_on_the_results": {"doubts": ["On the learned potentials, bonds of the slab parted under 53% of the clusters of four that were let down on it. Such structures are many, so a lower one may well have been missed, for the lone adatom too.", "The program questioned the state or energy of the free atom in PBEsol (fractionally_occupied_shell) and the free atom in rev-vdW-DF2 (fractionally_occupied_shell)."]}, "run_times": ["relaxations with a learned potential, and not DFT, 3 runs (49 to 50 atoms): 5 to 9 s each on one shared H100.", "search for a cluster's structures on the learned potential PET-MAD-S v1.6.0, 2 runs (49 to 50 atoms): 89 to 231 s each on 8 vCPUs (AMD EPYC, Intel Xeon).", "search for a cluster's structures on the learned potential PET-OMat-S v1.0.0, 2 runs (49 to 50 atoms): 132 to 213 s each on 8 vCPUs (AMD EPYC, Intel Xeon).", "r²SCAN+rVV10 points of a first look at a cluster, in the DFT code, 10 runs (49 to 50 atoms): 94 to 282 s each on 8 vCPUs (AMD EPYC, AMD EPYC 9755, Intel Xeon).", "r²SCAN+rVV10 points of a first look at a cluster (first steps chosen on PET-MAD-S v1.6.0, corrected to them), in the DFT code, 2 runs (49 to 50 atoms): 144 to 190 s each on 8 vCPUs (AMD EPYC 9755, Intel Xeon).", "r²SCAN+rVV10 points of a first look at a cluster (first steps chosen on PET-OMat-S v1.0.0, corrected to them), in the DFT code, 3 runs (49 to 50 atoms): 131 to 274 s each on 8 vCPUs (AMD EPYC 9755).", "r²SCAN+rVV10 points that relax a cluster (first steps chosen on PET-MAD-S v1.6.0, corrected to them), in the DFT code, 2 runs (49 to 50 atoms): 33 to 53 s each on 8 vCPUs (AMD EPYC 9755).", "r²SCAN+rVV10 points that relax a cluster, with the search for lower states (first steps chosen on PET-MAD-S v1.6.0, corrected to them), in the DFT code, 2 runs (49 to 50 atoms): 321 to 545 s each on 16 vCPUs (AMD EPYC, Intel Xeon).", "PBEsol points that relax a cluster, with the search for lower states (first steps chosen on PET-MAD-S v1.6.0, corrected to them), in the DFT code, 2 runs (49 to 50 atoms): 122 to 267 s each on 16 vCPUs (AMD EPYC 9755, Intel Xeon).", "rev-vdW-DF2 points that relax a cluster, with the search for lower states (first steps chosen on PET-MAD-S v1.6.0, corrected to them), in the DFT code, 2 runs (49 to 50 atoms): 141 to 156 s each on 16 vCPUs (AMD EPYC 9755, Intel Xeon 6975P-C).", "HSE06+D3(BJ) single point of a cluster on its slab, with the search for lower states, in the DFT code (50 atoms): 40 s on one H100.", "r²SCAN+rVV10 single points of a cluster lifted off its slab, with the search for lower states, in the DFT code (2 atoms): 136 s on 8 vCPUs (AMD EPYC 9755).", "r²SCAN+rVV10 scan of a sheet's lattice constant in the DFT code (3 atoms): 14 s on 8 vCPUs (AMD EPYC).", "r²SCAN+rVV10 relaxation of a clean slab (48 atoms): 75 s on 16 vCPUs (AMD EPYC).", "test of whether clusters break a slab's bonds, on the learned potential PET-MAD-S v1.6.0 (52 atoms): 108 s on 4 vCPUs (AMD EPYC).", "test of whether clusters break a slab's bonds, on the learned potential PET-OMat-S v1.0.0 (52 atoms): 61 s on 4 vCPUs (AMD EPYC).", "drawing of a cluster's random starts, 5 runs (49 to 51 atoms): 3 to 4 s each on 4 vCPUs (AMD EPYC, Intel Xeon).", "r²SCAN+rVV10 points that relax a cluster (first steps chosen on PET-OMat-S v1.0.0, corrected to them), in the DFT code (49 atoms): 34 s on 8 vCPUs (Intel Xeon).", "PBEsol scan of a sheet's lattice constant in the DFT code (3 atoms): 15 s on 8 vCPUs (AMD EPYC).", "PBEsol relaxation of a clean slab, 2 runs (48 atoms): 13 to 287 s each on 16 vCPUs (AMD EPYC, Intel Xeon).", "rev-vdW-DF2 scan of a sheet's lattice constant in the DFT code (3 atoms): 21 s on 8 vCPUs (AMD EPYC).", "rev-vdW-DF2 relaxation of a clean slab, 2 runs (48 atoms): 18 to 114 s each on 16 vCPUs (AMD EPYC, Intel Xeon 6975P-C).", "HSE06+D3(BJ) single point of a cluster on its slab, with the search for lower states, in the DFT code (49 atoms): 863 s on 32 vCPUs (AMD EPYC 9755).", "r²SCAN+rVV10 single point of a clean slab, with the search for lower states, in the DFT code (48 atoms): 104 s on 16 vCPUs (Intel Xeon).", "r²SCAN+rVV10 states of a free atom in the DFT code (1 atoms): 323 s on 8 vCPUs (AMD EPYC).", "r²SCAN+rVV10 relaxation of a bulk metal in the DFT code (1 atoms): 10 s on 8 vCPUs (AMD EPYC).", "r²SCAN+rVV10 single point of a clean slab, for its band edges, in the DFT code (48 atoms): 9 s on one H200.", "PBEsol single point of a clean slab, with the search for lower states, in the DFT code (48 atoms): 36 s on 16 vCPUs (AMD EPYC).", "PBEsol states of a free atom in the DFT code (1 atoms): 16 s on 8 vCPUs (AMD EPYC).", "PBEsol relaxation of a bulk metal in the DFT code (1 atoms): 7 s on 8 vCPUs (AMD EPYC).", "rev-vdW-DF2 single point of a clean slab, with the search for lower states, in the DFT code (48 atoms): 49 s on 16 vCPUs (AMD EPYC).", "rev-vdW-DF2 states of a free atom in the DFT code (1 atoms): 41 s on 8 vCPUs (AMD EPYC).", "rev-vdW-DF2 relaxation of a bulk metal in the DFT code (1 atoms): 9 s on 8 vCPUs (AMD EPYC).", "HSE06+D3(BJ) single point of a clean slab, with the search for lower states, in the DFT code (48 atoms): 22 s on one H200.", "HSE06+D3(BJ) states of a free atom in the DFT code (1 atoms): 63 s on 8 vCPUs (AMD EPYC).", "HSE06+D3(BJ) single point of a clean slab, for its band edges, in the DFT code (48 atoms): 7 s on one H200."]}